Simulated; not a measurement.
{"material": "P-6m2 ZrTe(11-20) on P6₃mc ZnS(0001)A [4H polytype]", "family": "metals on semiconductors and insulators", "design": {"substrate": "ZnS P6_3mc", "film": "ZrTe", "fit": 1}, "method": "One abrupt interface between two stoichiometric slabs in vacuum, at 0 K, with the film strained to the substrate. Indices are on the axes of each space group's standard setting. Each crystal was relaxed beforehand in r²SCAN+rVV10 in VASP. The learned potential PET-MAD ranked its faces and endings, and with D3 chose the arrangement, and but for magnetic metals and some other magnets set the film's thinning and inner displacements and each slab's far face, which DFT holds as they are. r²SCAN+rVV10 in our DFT code (PAW, 480 eV, dipole correction) relaxed up to 6 Å on each side of the interface, and the same atoms of each slab alone, for up to three pairs of endings. The values are those of the pair with the highest work of separation less the cost of its two cuts, which is the potential's less what the bare slabs gain in DFT. Band edges are those of the unstrained bulk crystals in HSE06, plus any spin–orbit shift from r²SCAN in VASP, lined up by the atoms' potentials in each slab's middle, and followed to the interface along any field there.", "check_against_measurements": {"summary": "The barriers were compared with published measurements on 249 pairs, whatever face was measured and with a pair's two barriers related by its measured gap, and were 0.45 eV off for electrons and 0.53 for holes (root mean square), with the largest misses on wide gaps. Their differences between two substrates under one metal beat predicting none, though for electrons only narrowly without the gaps of over 5 eV, but those between two metals on one substrate didn't: they were 0.44 eV off against 0.38, though 70% of those measured at 0.2 eV or more had the right sign. The works were compared with those of 62 pairs, mostly from liquid drops on ceramics or glass and then raised by 28% (the median by which the solid metals' calculated surface energies exceed their liquids' measured surface tensions), and were 0.76 J/m² too high on average, most of all on nitrides, SiC and diamond, and their differences were worse than predicting none (1.04 against 0.54 J/m²). The dipole is unchecked. Where two metals' barriers were calculated to differ by 0.65 eV or more, the measured difference was typically a third of that, so a ranking of metals is the calculation's, and may not hold in real contacts. The 25 electron barriers that were calculated at 0.6 eV or less, with 1.5 eV or more for holes, were 0.5 eV too low on average. About a fifth of the library was added after this comparison: most of its magnets, ordered alloys and semimetals, every crystal of over 24 atoms, and those with Pr, Nd or a noble gas. Eleven electron barriers with those metals, seven of them Cr's, were then 0.77 eV off, or 0.43 without Cr on BN, which was 2.2 eV too low. Three more were stopped unfinished.", "properties": {"electron barrier": {"bar": "missed, with an error in a change of substrate of 0.63 eV, against a bar of 0.40 and 1.31 for predicting no change", "least_change_taken_as_resolved": "0.65 eV"}, "hole barrier": {"bar": "missed, with an error in a change of substrate of 0.80 eV, against a bar of 0.40 and 1.71 for predicting no change", "least_change_taken_as_resolved": "0.8 eV"}}, "failed": {"a barrier's change between two metals on one substrate": "an error of 0.44 eV, against a bar of 0.40 and 0.38 for predicting no change", "work of separation": "an error in a change of 1.04 J/m², against a bar of 0.45 and 0.54 for predicting no change"}}, "warnings": ["Nothing tests how far the two crystals would react in time, or whether this interface could be grown. Other faces, endings or oxygen contents can give very different values."], "caution": "Some of these results are doubtful; see the notes after them.", "substrate": {"formula": "ZnS", "space_group": "P6_3mc", "lattice_lengths_A": [3.796, 3.796, 12.425], "face": "(0001)A", "cells_in_the_ending": 4, "outer_planes_before_relaxing": "S, Zn₄ at 2.3 Å", "on_the_relaxed_bare_face": "each element's outermost atom lies at a depth of 0.0 Å for S and 1.4 Å for Zn", "hse06_gap_eV": 3.44, "r2scan_rvv10_gap_without_spin_orbit_coupling_eV": 2.73, "spin_orbit_coupling_included": true, "bare_ionisation_energy_eV": 6.92, "bare_electron_affinity_eV": 3.48}, "film": {"formula": "ZrTe", "space_group": "P-6m2", "lattice_lengths_A": [3.785, 3.785, 3.873], "face": "(11-20)", "cells_in_the_ending": 1, "outer_planes_before_relaxing": "ZrTe, ZrTe at 1.9 Å", "on_the_relaxed_bare_face": "each element's outermost atom lies at a depth of 0.0 Å for Te and 0.9 Å for Zr", "note": "The lattice lengths are the unstrained crystal's, and the bare levels the strained film's.", "bare_work_function_eV": 3.71}, "fit": "2 cells of ZrTe(11-20) on 4 of ZnS(0001)A, with [1-101] along [11-20], in 49.9 Å² and 92 atoms; the film is strained by +0.3% and −2.0% in the plane and +1.0% along its normal", "values": {"electron_barrier_eV": 1.54, "hole_barrier_eV": 1.9, "work_of_separation_J_per_m2": 1.38, "shortest_distance_across_A": 2.44, "interface_dipole_eV": -1.31}, "standard_errors": {}, "definitions": {"electron_barrier_eV": "The substrate's conduction edge less the Fermi level.", "hole_barrier_eV": "The Fermi level less the substrate's valence edge.", "work_of_separation_J_per_m2": "The energy to part the interface into two relaxed slabs, with the film still strained.", "shortest_distance_across_A": "The shortest distance between an atom of the substrate and one of the film.", "interface_dipole_eV": "How far joining raises the film's levels against the substrate's, from where a common vacuum level puts them."}, "search": ["the learned potential PET-MAD, with D3's dispersion, relaxed 32 placings of 2 pairs of endings, and has a work of separation of 1.44 J/m² for this one", "ZnS(0001)A is made neutral by a partly filled outer plane, and ends, before relaxing and in 4 cells of its face, in S, Zn₄ at 2.3 Å", "ZrTe ends, before relaxing and in one cell of its face, in ZrTe, ZrTe at 1.9 Å", "this ZnS is the 4H polytype, with four planes of anions to a repeat"], "other_endings": ["in the same DFT with ZnS ending in another arrangement of the same planes, which ranks 0.05 J/m² behind: electron barrier 1.53 eV, hole barrier 1.91 eV, dipole −1.33 eV and work of separation 1.38 J/m², with a bare ionisation energy of 6.96 eV for ZnS and Zr–S nearest across (its joined cell's furthest atom, of S, moved 1.15 Å; less sure, for a rearranged bare slab)"], "bonding": "shortest distance across 2.44 Å (Zr–S, the film's atom first); contacts within 1.17 times their covalent radii and 0.7 Å of both atoms' shortest: Zr–S 4.0 per nm² at 2.44–2.60 Å, Zr–Zn 2.0 per nm² at 2.81 Å, Te–Zn 2.0 per nm² at 2.94 Å", "structure": {"cell_A": [[7.592, 0.0, 0.0], [-3.796, 6.575, 0.0], [0.0, 0.0, 51.2]], "symbols": "S S S Zn Zn Zn Zn S S S S Zn Zn Zn Zn S S S S Zn Zn Zn Zn S S S S Zn Zn Zn Zn S S S S Zn Zn Zn Zn S S S S Zn Zn Zn Zn S S S S Zn Zn Zn Zn S S S S Zn Zn Zn Zn S Zr Te Zr Te Zr Te Zr Te Zr Te Zr Te Zr Te Zr Te Zr Te Zr Te Zr Te Zr Te Zr Te Zr Te", "substrate_atoms": 64, "positions_from_the_learned_potential_A": [[1.86, 5.5, 6.89], [3.79, 2.16, 6.89], [-1.86, 5.51, 6.89], [3.79, 6.14, 7.82], [5.31, 3.52, 7.82], [3.8, 0.01, 7.77], [2.28, 3.52, 7.83], [-0.0, 0.02, 10.09], [-1.89, 3.28, 10.09], [3.8, 0.0, 10.12], [1.88, 3.28, 10.09], [5.68, 1.09, 10.87], [3.79, 4.39, 10.88], [1.91, 1.09, 10.87], [-0.0, 4.41, 10.87], [5.69, 1.1, 13.21], [3.8, 4.38, 13.21], [1.9, 1.1, 13.21], [0.0, 4.38, 13.21], [0.0, 0.0, 13.98], [-1.9, 3.29, 13.98], [0.0, 6.57, 13.98], [1.9, 3.29, 13.98], [0.0, 0.0, 16.31], [-1.9, 3.29, 16.31], [0.0, 6.57, 16.31], [1.9, 3.29, 16.31], [1.9, 5.48, 17.09], [3.8, 2.19, 17.09], [-1.9, 5.48, 17.09], [0.0, 2.19, 17.09], [1.9, 5.48, 19.42], [3.8, 2.19, 19.42], [-1.9, 5.48, 19.42], [0.0, 2.19, 19.42], [0.0, 0.0, 20.2], [-1.9, 3.29, 20.2], [0.0, 6.57, 20.2], [1.9, 3.29, 20.2], [0.0, 0.0, 22.52], [-1.9, 3.29, 22.52], [0.0, 6.57, 22.52], [1.9, 3.29, 22.52], [5.69, 1.1, 23.3], [3.8, 4.38, 23.3], [1.9, 1.1, 23.3], [0.0, 4.38, 23.3], [5.68, 1.08, 25.65], [3.83, 4.35, 25.59], [1.88, 1.11, 25.64], [-0.01, 4.42, 25.65], [3.79, 6.53, 26.36], [-1.88, 3.28, 26.43], [3.76, 0.03, 26.48], [1.91, 3.33, 26.35], [3.91, 6.36, 28.65], [-1.82, 3.23, 28.78], [3.72, 0.08, 28.84], [1.9, 3.4, 28.67], [1.89, 5.63, 29.35], [3.76, 2.31, 29.52], [-1.66, 5.27, 30.1], [0.08, 2.01, 29.18], [0.91, 1.66, 31.28], [-1.26, 2.41, 43.41], [1.77, 6.36, 44.31], [3.98, 1.05, 42.07], [-0.81, 4.86, 42.0], [-0.83, 2.66, 40.08], [2.02, 6.5, 40.11], [3.96, 1.04, 38.19], [-0.79, 4.87, 38.19], [-0.82, 2.68, 36.3], [2.04, 6.5, 36.25], [3.96, 1.04, 34.34], [-0.84, 4.88, 34.33], [-2.9, 5.98, 32.55], [1.81, 6.33, 32.22], [-3.16, 5.7, 43.41], [3.67, 3.07, 44.31], [2.08, 4.34, 42.07], [1.09, 1.58, 42.0], [-2.73, 5.95, 40.08], [3.92, 3.21, 40.11], [2.06, 4.33, 38.19], [1.11, 1.59, 38.19], [-2.71, 5.94, 36.32], [3.93, 3.22, 36.26], [2.05, 4.31, 34.35], [1.08, 1.56, 34.47], [-0.93, 2.54, 32.64], [3.83, 3.12, 32.21]], "relaxed_positions_A": [[1.86, 5.5, 6.89], [3.79, 2.16, 6.89], [-1.86, 5.51, 6.89], [3.79, 6.14, 7.82], [5.31, 3.52, 7.82], [3.8, 0.01, 7.77], [2.28, 3.52, 7.83], [-0.0, 0.02, 10.09], [-1.89, 3.28, 10.09], [3.8, 0.0, 10.12], [1.88, 3.28, 10.09], [5.68, 1.09, 10.87], [3.79, 4.39, 10.88], [1.91, 1.09, 10.87], [-0.0, 4.41, 10.87], [5.69, 1.1, 13.21], [3.8, 4.38, 13.21], [1.9, 1.1, 13.21], [0.0, 4.38, 13.21], [0.0, 0.0, 13.98], [-1.9, 3.29, 13.98], [0.0, 6.57, 13.98], [1.9, 3.29, 13.98], [0.0, 0.0, 16.31], [-1.9, 3.29, 16.31], [0.0, 6.57, 16.31], [1.9, 3.29, 16.31], [1.9, 5.48, 17.09], [3.8, 2.19, 17.09], [-1.9, 5.48, 17.09], [0.0, 2.19, 17.09], [1.9, 5.48, 19.42], [3.8, 2.19, 19.42], [-1.9, 5.48, 19.42], [0.0, 2.19, 19.42], [0.0, 0.0, 20.2], [-1.9, 3.29, 20.2], [0.0, 6.57, 20.2], [1.9, 3.29, 20.2], [0.0, 0.0, 22.52], [-1.9, 3.29, 22.52], [0.0, 6.57, 22.52], [1.9, 3.29, 22.52], [5.69, 1.1, 23.3], [3.8, 4.38, 23.3], [1.9, 1.1, 23.3], [0.0, 4.38, 23.3], [5.69, 1.08, 25.64], [3.85, 4.35, 25.59], [1.9, 1.12, 25.63], [-0.0, 4.42, 25.64], [3.81, 6.54, 26.35], [-1.86, 3.28, 26.44], [3.77, 0.04, 26.47], [1.92, 3.33, 26.34], [3.93, 6.4, 28.64], [-1.8, 3.28, 28.78], [3.72, 0.09, 28.84], [1.92, 3.4, 28.66], [1.9, 5.64, 29.25], [3.8, 2.32, 29.45], [-1.73, 5.35, 30.1], [0.09, 2.04, 29.22], [0.91, 1.68, 31.32], [-1.32, 2.36, 43.49], [1.71, 6.3, 44.39], [3.91, 1.0, 42.15], [-0.88, 4.81, 42.08], [-0.89, 2.61, 40.17], [1.96, 6.45, 40.19], [3.89, 0.99, 38.27], [-0.85, 4.82, 38.27], [-0.87, 2.64, 36.36], [1.99, 6.46, 36.33], [3.93, 1.01, 34.4], [-0.87, 4.84, 34.38], [-2.88, 5.98, 32.58], [1.8, 6.32, 32.29], [-3.22, 5.65, 43.49], [3.61, 3.02, 44.39], [2.02, 4.29, 42.15], [1.02, 1.52, 42.08], [-2.79, 5.9, 40.17], [3.86, 3.16, 40.19], [1.99, 4.27, 38.27], [1.04, 1.53, 38.27], [-2.75, 5.9, 36.37], [3.88, 3.17, 36.34], [2.04, 4.28, 34.41], [1.05, 1.54, 34.54], [-0.93, 2.5, 32.69], [3.85, 3.14, 32.28]], "largest_force_eV_per_A": 0.023}, "notes_on_the_results": {"known_limit": "Against measurements of liquid metals on crystals with a gap, this method's works of separation did worse than predicting no change. They are those of ideal, clean faces, and can be many times the measured ones, above all on diamond, SiC and nitrides. ", "warnings": ["ZnS's bare levels, and so the dipole, are those of its partly filled plane, and may be far from a real surface's. So may the line-up, where the crystals hardly bond.", "Alone, the slab of ZnS has rearranged, moving an atom of S by 2.3 Å. Its bare levels are that slab's, and the work is measured against it."]}, "run_times": ["structure search with the learned potential PET-MAD and D3 (92 atoms): 188 s on 16 vCPUs (AMD EPYC).", "r²SCAN+rVV10 potentials and edges of a bulk crystal in our DFT code (8 atoms): 7 s on 16 vCPUs (AMD EPYC).", "HSE06 band edges of a bulk crystal in our DFT code (8 atoms): 20 s on 16 vCPUs (Intel Xeon).", "r²SCAN+rVV10 relaxation of a slab in our DFT code, 5 runs (28 to 92 atoms): 24 to 361 s each on 16 vCPUs (AMD EPYC).", "r²SCAN+rVV10 single point of a slab in our DFT code, 5 runs (28 to 92 atoms): 20 to 346 s each on 16 vCPUs (AMD EPYC, Intel Xeon)."]}